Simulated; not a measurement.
{"series": "Adsorption of the hydrides of Si, P, S and Cl on AlN(10-10), with one OH on each top Al and one H on each top N", "what_changes": "the element", "about": "These values are gathered from the members' own records, and the series may have further members that aren't given here. A pair of members is compared in the methods that have both. The methods disagree on it if two put it in opposite orders, each by more than any stated margin, and it's otherwise too close to tell if one is within that margin. Signs are counted likewise. A percentage is null where the mean size is within the margin. Agreement between methods doesn't show that they're right.", "quantities": [{"quantity": "adsorption energy, in eV", "methods_and_checks": ["Plane-wave PAW DFT, with one adsorbate in a periodic slab's cell. A learned potential proposed the poses, r²SCAN+rVV10 relaxed the best, and the other functionals took its lowest structure, which they relaxed again on metals and left as it was elsewhere, so another form may be lower in them. Each value is for the lowest structure found in which the adsorbate stays whole, counted from the clean slab and the free adsorbate, and is negative for binding. A member that reacted in every start, or in effect in its lowest structure, is missing. Reactions weren't searched for and no barrier was calculated, so a member with no remark on a lower product may be only metastable too. Members can also differ in their cell, as each one's coverage shows, and unlike surfaces in their slab's thickness and in how fully they're ended."], "members": [{"member": "SiH4", "note": "1.1 per nm²; no bond to the surface; counted from a metastable form of the clean slab; its class is unchecked against measurements", "r²SCAN+rVV10": -0.31, "rev-vdW-DF2": -0.25, "RPBE-D3": -0.28, "HSE06-D3": -0.35, "ωB97M-V": -0.34}, {"member": "PH3", "note": "1.1 per nm²; no bond to the surface; counted from a metastable form of the clean slab; its class is unchecked against measurements", "r²SCAN+rVV10": -0.31, "rev-vdW-DF2": -0.26, "RPBE-D3": -0.27, "HSE06-D3": -0.36, "ωB97M-V": -0.33}, {"member": "H2S", "note": "1.1 per nm²; hydrogen-bonded; counted from a metastable form of the clean slab; its class is unchecked against measurements", "r²SCAN+rVV10": -0.39, "rev-vdW-DF2": -0.33, "RPBE-D3": -0.36, "HSE06-D3": -0.42, "ωB97M-V": -0.33}], "agreement": {"margin": 0.05, "all methods": {"on_each_member's_sign": {"agree": 3, "disagree": 0}, "on_each_pair's_order": {"agree": 0, "disagree": 0, "too_close_to_tell": 3}}, "rev-vdW-DF2 against r²SCAN+rVV10": {"on_each_member's_sign": {"agree": 3, "disagree": 0}, "on_each_pair's_order": {"agree": 2, "disagree": 0, "too_close_to_tell": 1}, "mean_difference": 0.0567, "mean_absolute_difference_as_percent_of_the_mean_size": 16.8, "mean_absolute_difference_in_changes_between_members_as_percent_of_their_mean_size": 12.5}, "RPBE-D3 against r²SCAN+rVV10": {"on_each_member's_sign": {"agree": 3, "disagree": 0}, "on_each_pair's_order": {"agree": 2, "disagree": 0, "too_close_to_tell": 1}, "mean_difference": 0.0333, "mean_absolute_difference_as_percent_of_the_mean_size": 9.9, "mean_absolute_difference_in_changes_between_members_as_percent_of_their_mean_size": 12.5}, "HSE06-D3 against r²SCAN+rVV10": {"on_each_member's_sign": {"agree": 3, "disagree": 0}, "on_each_pair's_order": {"agree": 2, "disagree": 0, "too_close_to_tell": 1}, "mean_difference": -0.04, "mean_absolute_difference_as_percent_of_the_mean_size": 11.9, "mean_absolute_difference_in_changes_between_members_as_percent_of_their_mean_size": 25.0}, "ωB97M-V against r²SCAN+rVV10": {"on_each_member's_sign": {"agree": 3, "disagree": 0}, "on_each_pair's_order": {"agree": 0, "disagree": 0, "too_close_to_tell": 3}, "mean_difference": 0.00333, "mean_absolute_difference_as_percent_of_the_mean_size": 10.9, "mean_absolute_difference_in_changes_between_members_as_percent_of_their_mean_size": 112.5}}}]}